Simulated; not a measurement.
{"material": "amorphous Sb₂₃Ge₁₃Se₆₄", "family": "chalcogenide glasses", "design": {"Ge": 13, "As": 0, "Sb": 23, "Si": 0, "Ga": 0, "chalcogens": {"Se": 100}}, "nominal_atomic_percent": {"Sb": 23, "Ge": 13, "Se": 64.0}, "method": "One small cell of this glass, which a learned potential quenched from the melt. r²SCAN-D3 in the DFT code relaxed the atoms without spin, in a cell whose volume the potential had set, and HSE06 was run on the result. A gap lies between a cell's highest filled and lowest empty levels at Γ. The gap without tail states leaves about four orbitals per hundred atoms out of each band. The formation energy is from the elements' crystals, with no correction. The quench is many orders of magnitude faster than any real melt's, and the glass has no hydrogen or pores, so a deposited film may be denser or lighter. This composition may crystallise or unmix when it is really melted. In tests r²SCAN-D3 lowered the potential's resting cells by 20 to 75 meV/atom, so the potential's structures are approximate.", "check_against_measurements": "None of these values has been checked against measurements.", "atoms_in_the_cell": {"Ge": 10, "Sb": 18, "Se": 50}, "shows_crystalline_order": false, "formation_energy_ev_per_atom": -0.203, "relaxation": {"converged": true, "steps": 16, "energy_change_ev": -2.142, "largest_force_left_ev_per_angstrom": 0.045}, "structure_from_the_learned_potential": {"cubic_cell_side_angstrom": 13.438, "positions_angstrom": {"Ge": [[7.136, 12.7, 10.299], [10.075, 6.462, 3.554], [10.611, 10.451, 3.521], [12.06, 8.241, 6.293], [0.189, 2.083, 9.172], [4.777, 8.444, 3.339], [9.218, 3.18, 5.058], [1.626, 8.655, 5.564], [12.427, 12.967, 11.222], [10.248, 5.531, 11.451]], "Sb": [[6.693, 1.854, 2.771], [0.809, 2.249, 5.965], [11.055, 10.237, 0.212], [9.283, 6.269, 7.686], [2.605, 2.194, 2.517], [5.387, 6.469, 10.806], [11.711, 4.161, 1.24], [2.945, 4.326, 8.595], [6.319, 1.753, 12.297], [2.82, 5.794, 1.864], [7.761, 7.338, 0.648], [3.654, 11.94, 4.015], [8.942, 10.097, 9.15], [1.18, 10.547, 9.947], [1.171, 12.492, 1.266], [4.933, 9.883, 7.176], [6.855, 1.773, 6.87], [2.843, 8.736, 12.655]], "Se": [[4.976, 13.403, 10.935], [1.168, 12.875, 3.92], [9.465, 1.738, 6.9], [7.866, 5.954, 2.949], [7.463, 12.012, 8.036], [9.959, 8.547, 4.997], [9.302, 2.033, 2.993], [1.378, 12.757, 11.329], [13.135, 3.89, 7.695], [6.135, 9.721, 4.791], [7.934, 10.781, 11.453], [12.603, 9.966, 2.353], [9.006, 10.661, 1.817], [11.844, 11.374, 9.622], [1.232, 4.28, 3.3], [9.515, 7.727, 11.769], [11.778, 1.734, 10.582], [3.318, 2.672, 6.601], [3.801, 9.943, 10.6], [0.002, 10.188, 6.412], [0.163, 6.844, 5.11], [4.494, 6.155, 3.827], [2.902, 6.335, 11.586], [8.387, 1.206, 10.785], [7.01, 4.019, 5.498], [11.012, 4.761, 4.999], [3.284, 11.806, 6.755], [4.039, 3.674, 0.953], [11.862, 0.408, 3.688], [9.685, 3.912, 13.095], [6.382, 5.441, 12.975], [3.743, 12.432, 1.253], [6.513, 0.18, 4.775], [2.519, 9.458, 3.397], [12.616, 5.654, 11.04], [2.178, 2.578, 10.356], [0.43, 0.276, 7.639], [9.113, 4.524, 9.62], [0.133, 4.522, 12.865], [11.5, 6.726, 1.691], [5.588, 8.882, 1.139], [5.415, 4.213, 9.486], [0.941, 1.579, 0.66], [11.329, 12.816, 13.33], [0.357, 9.136, 11.96], [7.452, 8.002, 8.486], [7.06, 0.182, 0.789], [3.228, 7.86, 7.095], [10.758, 12.317, 5.008], [11.506, 7.43, 8.458]]}}, "structure_relaxed_by_dft": {"cubic_cell_side_angstrom": 13.438, "positions_angstrom": {"Ge": [[7.13, 12.551, 10.16], [9.997, 6.283, 3.487], [10.659, 10.352, 3.27], [12.15, 8.15, 6.14], [0.268, 2.222, 9.194], [4.703, 8.498, 3.439], [9.261, 3.029, 5.12], [1.73, 8.608, 5.693], [12.297, 13.205, 11.28], [10.244, 5.562, 11.078]], "Sb": [[6.751, 1.768, 2.774], [0.997, 2.488, 5.951], [10.828, 10.559, 13.344], [9.034, 6.241, 7.403], [2.492, 2.358, 2.657], [5.376, 6.658, 10.937], [11.667, 4.108, 0.958], [2.972, 4.506, 8.608], [6.431, 1.794, 12.065], [3.396, 5.721, 1.463], [7.554, 7.417, 0.924], [4.381, 11.935, 4.634], [9.033, 9.452, 9.589], [0.821, 10.772, 9.858], [1.56, 12.358, 1.607], [4.547, 9.882, 8.183], [7.178, 1.166, 7.021], [2.364, 8.634, 12.495]], "Se": [[5.029, 0.013, 10.779], [0.908, 12.819, 4.148], [9.753, 1.436, 6.804], [7.658, 6.063, 3.221], [7.52, 11.881, 7.952], [10.085, 8.461, 4.817], [9.323, 2.093, 2.951], [1.205, 12.821, 11.402], [13.301, 4.061, 7.728], [6.0, 9.824, 4.91], [7.568, 10.59, 11.453], [12.495, 9.943, 1.906], [8.9, 10.613, 1.764], [11.595, 11.59, 9.725], [1.235, 4.64, 2.553], [9.453, 7.735, 11.641], [11.904, 2.013, 10.703], [3.498, 2.994, 6.493], [3.587, 10.196, 10.802], [0.018, 10.101, 6.423], [0.317, 6.772, 5.09], [4.382, 6.216, 3.894], [2.835, 6.31, 11.413], [8.443, 1.039, 10.596], [7.117, 3.717, 5.72], [11.001, 4.709, 4.993], [3.098, 11.718, 7.364], [4.258, 3.336, 1.0], [12.118, 0.089, 3.744], [9.644, 4.063, 12.82], [6.253, 5.502, 13.152], [4.107, 12.772, 1.994], [6.877, 13.24, 4.655], [2.548, 9.59, 3.635], [12.595, 5.469, 10.721], [2.32, 2.649, 10.282], [0.383, 0.521, 7.535], [9.223, 4.453, 9.252], [0.093, 5.063, 12.867], [11.4, 6.626, 1.674], [5.397, 8.94, 1.221], [5.481, 4.498, 9.499], [0.981, 1.327, 0.868], [11.217, 13.109, 13.386], [13.412, 9.038, 11.65], [7.291, 7.904, 8.364], [7.304, 0.354, 0.67], [3.242, 7.764, 7.257], [10.767, 12.047, 4.935], [11.288, 7.412, 8.201]]}}, "run_times": ["a learned potential's quench at 0.5 K/ps in LAMMPS, 4 melts to a run, 4 runs (400 atoms): 7,168 to 7,198 s each on 4 vCPUs (AMD EPYC).", "a learned potential's quench of 6 small cells in LAMMPS (78 atoms): 289 s on 4 vCPUs (AMD EPYC).", "r²SCAN-D3 relaxation, 6 runs (78 to 80 atoms): 125 to 429 s each on 16 vCPUs (AMD EPYC, Intel Xeon).", "r²SCAN-D3 single point, 6 runs (78 to 80 atoms): 16 to 20 s each on 16 vCPUs (AMD EPYC, Intel Xeon).", "HSE06 single point, 6 runs (78 to 80 atoms): 28 to 48 s each on 16 vCPUs (AMD EPYC)."]}